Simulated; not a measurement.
{"series": "Single impacts of Ar at 50 eV on α-cristobalite SiO₂(101) with 4.9 single silanols per nm², after adding 4.9 HCl per nm², along the normal", "what_changes": "the aim", "about": "These values are gathered from the members' own records, and the series may have further members that aren't given here. A pair of members is compared in the methods that have both. The methods disagree on it if two put it in opposite orders, each by more than any stated margin, and it's otherwise too close to tell if one is within that margin. Signs are counted likewise. A percentage is null where the mean size is within the margin. Agreement between methods doesn't show that they're right.", "quantities": [{"quantity": "the projectile's greatest depth beneath the host's highest atom, in Å", "methods_and_checks": ["Each value is from one trajectory of a neutral atom into a slab at rest, by Born–Oppenheimer dynamics in VASP in the functional that is named. It hasn't been checked against measurements."], "members": [{"member": "a point 0.1 Å from the highest Si atom", "note": "Its own record lists a doubt.", "r²SCAN": 0.09}, {"member": "point 1 of an evenly scattered sequence", "note": "Its own record lists a doubt.", "r²SCAN": 2.13}]}, {"quantity": "the greatest kinetic energy of any of the slab's atoms, in eV", "methods_and_checks": ["Each value is from one trajectory of a neutral atom into a slab at rest, by Born–Oppenheimer dynamics in VASP in the functional that is named. It hasn't been checked against measurements."], "members": [{"member": "a point 0.1 Å from the highest Si atom", "note": "Its own record lists a doubt.", "r²SCAN": 10.36}, {"member": "point 1 of an evenly scattered sequence", "note": "Its own record lists a doubt.", "r²SCAN": 9.09}]}, {"quantity": "the potential energy at the step with the greatest force on the projectile, in eV", "methods_and_checks": ["Single points in VASP on structures from one r²SCAN trajectory for each member, counted from the slab at rest and the projectile far away. All the methods share those structures, and what an impact leaves is partly chance, so their agreement doesn't make a jump between members a trend. No such energy has been checked against a measurement."], "members": [{"member": "a point 0.1 Å from the highest Si atom", "note": "Its own record lists a doubt.", "r²SCAN": 12.7, "r²SCAN+rVV10": 12.55, "PBEsol": 12.16, "RPBE": 13.16}, {"member": "point 1 of an evenly scattered sequence", "note": "Its own record lists a doubt.", "r²SCAN": 25.08, "r²SCAN+rVV10": 24.89, "PBEsol": 24.05, "RPBE": 25.91}], "agreement": {"margin": 0.2, "all methods": {"on_each_member's_sign": {"agree": 2, "disagree": 0}, "on_each_pair's_order": {"agree": 1, "disagree": 0}}, "r²SCAN+rVV10 against r²SCAN": {"on_each_member's_sign": {"agree": 2, "disagree": 0}, "on_each_pair's_order": {"agree": 1, "disagree": 0}, "mean_difference": -0.17, "mean_absolute_difference_as_percent_of_the_mean_size": 0.9, "mean_absolute_difference_in_changes_between_members_as_percent_of_their_mean_size": 0.3}, "PBEsol against r²SCAN": {"on_each_member's_sign": {"agree": 2, "disagree": 0}, "on_each_pair's_order": {"agree": 1, "disagree": 0}, "mean_difference": -0.785, "mean_absolute_difference_as_percent_of_the_mean_size": 4.2, "mean_absolute_difference_in_changes_between_members_as_percent_of_their_mean_size": 4.0}, "RPBE against r²SCAN": {"on_each_member's_sign": {"agree": 2, "disagree": 0}, "on_each_pair's_order": {"agree": 1, "disagree": 0}, "mean_difference": 0.645, "mean_absolute_difference_as_percent_of_the_mean_size": 3.4, "mean_absolute_difference_in_changes_between_members_as_percent_of_their_mean_size": 3.0}}}]}